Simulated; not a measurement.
{"formula": "Ba3HfF10", "space_group": "Cmcm", "property": "pair of antisites", "of": {"defect": "Ba and Hf on each other's sites", "charge": 0}, "method": {"name": "r²SCAN supercell, relaxed in a fixed cell", "program": "dft", "known_error": "It wasn't checked against measurement; in our tests larger cells changed it by up to 0.52 eV, and may change it by more where the two atoms aren't neighbours or leave their sites."}, "notes": ["Only the neutral defect was calculated, though in a crystal with a gap a charged one may cost less.", "An element's sites are numbered in the order in which the structure lists them.", "The values leave out spin–orbit coupling.", "The remaining notes are on the crystal's structure and ground state.", "The gap of a halide in r²SCAN is typically 25 to 35% too narrow, by our tests."], "structure": {"cell": {"a": 10.964, "b": 13.302, "c": 6.084}, "sites": [["Ba", "4c", 0, 0.1117, 0.25], ["Ba", "8g", 0.2133, 0.3884, 0.25], ["Hf", "4c", 0, 0.68, 0.25], ["F", "8e", 0.1387, 0, 0], ["F", "8f", 0, 0.3976, 0.0394], ["F", "8g", 0.1621, 0.5961, 0.25], ["F", "16h", 0.1165, 0.2315, 0.5412]], "relaxed_in": "r²SCAN", "starting_structure": "a guess, made by putting other elements into another crystal's structure, and relaxing or resizing it with learned potentials"}, "values": {"energy_to_exchange_two_nearby_atoms_eV": null}, "ground_state": {"method": "r²SCAN", "program": "dft", "energy_above_hull_meV_per_atom": 4, "magnetic_order": "none"}, "notes_on_the_results": {"notes": ["Its energy isn't settled. Of the 32 atoms over 5.0 Å away, it moves 4 by more than the 0.5 Å that is allowed. The largest such move is F's 1.28 Å, so the supercell may be too small for it, or the crystal unstable. In a supercell of 84 atoms that repeats every 10.6 Å, the calculation gave 2.53 eV for the exchange of Ba1–Hf (4.12 Å). A lone swap's energy in this crystal may be very different, so nothing here counts as a value. A learned potential (PET-OMat) gave DFT its first guess."]}, "run_times": {"this_property": ["The learned potential PET-OMat, relaxations of a supercell with an antisite pair (84 atoms, 4 defect positions): 78 s on 16 vCPUs (Intel Xeon).", "r²SCAN relaxation in a fixed cell, 7 runs (84 atoms, 4 k-points): from 42 s to 52 s (both of those: 9 steps) on 16 vCPUs (AMD EPYC), summing to 5.3 min.", "r²SCAN single point, 13 runs (84 atoms): from 24 s (4 k-points, spin-polarised) to 41 s (12 k-points) on 16 vCPUs (AMD EPYC), summing to 7.2 min.", "r²SCAN single point, 2 runs (28 atoms): 10 s (12 k-points) and 20 s (36 k-points) on 4 vCPUs (AMD EPYC).", "Together these used 3.7 vCPU-hours.", "Its runs, timed or not, include those on the perfect crystal."]}}